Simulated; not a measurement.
{"reaction": "Ga(C2H5)2Cl + HCl → Ga(C2H5)Cl2 + C2H6", "what": "Protolysis in the gas: the Cl of HCl takes the place of C2H5 on Ga, and that leaves with its H.", "about": "One reaction of two uncharged molecules in the gas. The first is a precursor for atomic layer or chemical vapour deposition, a fragment of one or the product of its earlier exchanges, and the other a co-reactant, etchant, by-product or radical that it may meet. Such reactions run where doses overlap, and are only analogues of those on a surface. The reaction was listed by rule, so the same pair may react faster in another way, and its molecules may never have been made. Each is taken as a monomer, though some, such as BH3 and many of Al's, dimerise. Formulas show which atoms are joined, and no multiple bonds.", "method": {"program": "PySCF 2.15.1, in Gaussian basis sets with density fitting. Elements beyond Kr have scalar-relativistic core potentials, and lighter ones no relativity.", "search": "The learned potential OrbMol-v2 searched each molecule's shapes, conformers and spins. It sought the path from random guesses with the bonds half made, and by drawing the free molecules together, and followed each saddle down on both sides. Isomers of one complex are taken to interconvert freely.", "structures": "The lowest few forms of each molecule and the lowest path's saddles were relaxed in ωB97X-D3(BJ), in def2-TZVP with def2-SVP on C and H. So were that path's intermediates, and the reactants' complex and the deepest one where the potential binds them by over 34 kJ/mol, in one whole spin. That functional also gave the harmonic vibrations (by finite differences), the dipoles, the Mayer bond orders and the Hirshfeld charges, whose free atoms are spherical, spin-restricted Hartree–Fock ones.", "energies": "Single points on those structures in def2-TZVPD, with no counterpoise correction. ωB97M-V is the main method, and each molecule has the spin that is lowest in it. Open shells are unrestricted, and so is a singlet saddle, pair's complex or molecule with a partly filled d shell, where ωB97X-D3(BJ) finds that lower. Those states were tested for stability only in that functional, from which the others start. The d⁰ molecules of Cr, Ru and Os were tested too, unless a doubt says otherwise, but are taken as open shells only where all four functionals prefer that by 8 kJ/mol or more, since exact exchange favours it. Other singlet molecules are restricted and untested. r²SCAN has no exact exchange, and usually puts barriers too low. Spin–orbit coupling is left out, but for the levels of free O, OH and halogen atoms, which are from separate first-order PBE0 runs in our DFT code.", "CCSD(T)": "On restricted Hartree–Fock orbitals with a frozen core, in def2-TZVPP, plus MP2's change on going to def2-QZVPP. It isn't extrapolated to a complete basis. Transition metals' outer s and p shells, and the d shells of Ga to Br and In to I, are correlated in these valence bases with no counterpoise correction, which overbinds their saddles and complexes (by up to 26 kJ/mol, or 39%, in a few tests in MP2).", "thermal_terms": "Ideal gases at 1 bar, of rigid rotors with unscaled harmonic vibrations, each in one conformer. The entropy of modes under about 100 cm⁻¹ is damped by Grimme's formula. All the methods share these terms.", "rates": "Transition-state theory from the free reactants over each saddle, with Eckart's tunnelling. That is in series with their meeting, as hard spheres 5 Å across, and with the products' parting, by detailed balance with such a meeting (or for a single product, with its falling apart at kT/h). They're forward rates, in the limit of high pressure, with any complex in a steady state. An error of 10 kJ/mol changes one eightfold at 300 °C. The shared entropies' error can be tenfold too, and isn't in the spread."}, "known_errors": ["Against measurements on small molecules, ωB97M-V missed three of our five marks. Its reaction enthalpies are off by 7 kJ/mol on average (8%) in 27 cases with no transition metal, which passed, and by 20 (24%) in 14 with one, which missed. Its 16 rates of abstraction are off threefold on average, which passed. Its 12 other rates are off twentyfold, and their changes between like cases by 106%, which missed. The worst are its only two of transition metals: Ti(NMe2)4 with NH3 is ten million times too slow, for no known reason, and Fe(CO)4 with H2, which changes spin, 20,000 times too fast. Its 20 activation energies are off by 7 kJ/mol (42%), which missed. In that order CCSD(T), which lacks that Ti case, is off by 6%, 16%, elevenfold, eightfold and 21%. Four more cases have no calculated rate. Nearly all the rates are of silanes and germanes, and none is of Mo, W, Ru, Rh or Ir, nor of an exchange between centres, a silylation, an addition to an oxo or a transfer of O.", "In 47 random cases with a rate, most of them small, a separate search from other random starts gave one over ten times higher in 1 (2%), by 300,000 times, and over ten times lower in 2.", "DFT refines only the potential's lowest saddle for a stage, unless that fails. "], "molecules": {"Ga(C2H5)2Cl": {"spin": "singlet", "reacting_bonds": ["Ga–C 1.96 Å, order 1.03"], "charges_e": ["Ga +0.51"], "dipole_D": 2.89, "symmetry_number": 2}, "HCl": {"spin": "singlet", "reacting_bonds": ["H–Cl 1.28 Å, order 0.99"], "dipole_D": 1.26, "symmetry_number": 1}, "Ga(C2H5)Cl2": {"spin": "singlet", "reacting_bonds": ["Ga–Cl 2.13 Å, order 1.12"], "charges_e": ["Ga +0.51"], "dipole_D": 3.03, "symmetry_number": 1}, "C2H6": {"spin": "singlet", "reacting_bonds": ["H–C 1.10 Å, order 0.98"], "dipole_D": 0.0, "symmetry_number": 6}}, "reaction_enthalpy_at_298_K_kJ_mol": {"ωB97M-V": -128.9, "PW6B95-D3(BJ)": -134.6, "PBE0-D3(BJ)": -130.6, "r²SCAN-D4": -134.8, "CCSD(T)": -124.9, "range": "9.9 kJ/mol, 8% of their mean size", "signs": "agree"}, "of_which_zero_point_kJ_mol": 11.9, "reaction_entropy_at_298_K_J_mol_K": 10.6, "ωB97M-V_reaction_free_energy_at_1_bar_kJ_mol": {"100 °C": -133.2, "200 °C": -134.4, "300 °C": -135.4, "400 °C": -136.4}, "paths": [{"whole_spin": "singlet", "tries": 176, "path": "The lowest found. A lower one may exist.", "stages": [{"saddle_between": "the reactants' complex and the products' complex, by descents on the potential, whose saddle is like this one", "imaginary_mode_cm-1": "1025i", "enthalpy_over_the_free_reactants_at_298_K_kJ_mol": {"ωB97M-V": 34.9, "PW6B95-D3(BJ)": 32.1, "PBE0-D3(BJ)": 18.8, "r²SCAN-D4": 11.7, "CCSD(T)": 36.8, "range": "25.1 kJ/mol, 93% of their mean size", "signs": "agree"}, "of_which_zero_point_kJ_mol": 0.6, "entropy_at_298_K_J_mol_K": -142.1, "parting": ["Ga–C 2.09 Å, order 0.72", "H–Cl 1.49 Å, order 0.57"], "forming": ["Ga–Cl 2.51 Å, order 0.42", "H–C 1.54 Å, order 0.25"], "charge_on_the_first_reactants_atoms_e": 0.04, "structure_Å": "Ga 0.00 0.00 0.00; C -0.34 1.88 -0.37; H -0.62 2.37 0.58; H -1.23 1.94 -1.02; C 0.86 2.58 -1.02; H 1.14 2.12 -1.98; H 1.75 2.54 -0.36; H 0.65 3.65 -1.22; C 1.28 -1.10 -1.24; H 2.29 -0.74 -1.50; H 0.69 -0.79 -2.13; C 1.25 -2.62 -1.06; H 1.82 -2.92 -0.17; H 1.68 -3.14 -1.93; H 0.22 -2.98 -0.92; Cl -1.44 -1.33 0.88; Cl 2.03 -0.04 1.48; H 1.81 -0.56 0.10"}], "lowest_complexes_found": [{"what": "the reactants' complex", "enthalpy_over_the_free_reactants_at_298_K_kJ_mol": {"ωB97M-V": -27.2, "PW6B95-D3(BJ)": -25.3, "PBE0-D3(BJ)": -27.7, "r²SCAN-D4": -28.8, "range": "3.5 kJ/mol, 13% of their mean size", "signs": "agree"}, "entropy_at_298_K_J_mol_K": -128.1, "parting": ["Ga–C 1.96 Å, order 1.04", "H–Cl 1.29 Å, order 0.92"], "forming": ["Ga–Cl 2.79 Å, order 0.22", "H–C 3.80 Å, order 0.00"], "charge_on_the_first_reactants_atoms_e": -0.13}]}], "rates": {"°C": [100, 200, 300, 400], "log10_rate_constant_cm3_per_molecule_and_s": {"ωB97M-V": [-18.4, -17.4, -16.6, -16.1], "PW6B95-D3(BJ)": [-18.0, -17.0, -16.4, -15.8], "PBE0-D3(BJ)": [-16.2, -15.6, -15.2, -14.8], "r²SCAN-D4": [-15.2, -14.8, -14.5, -14.3], "CCSD(T)": [-18.7, -17.6, -16.8, -16.2], "range": [3.5, 2.8, 2.3, 1.9]}, "ωB97M-V_log10_chance_per_collision": [-9.0, -8.0, -7.3, -6.8], "ωB97M-V_limited_at_300_°C_by": "a saddle", "ωB97M-V_tunnelling_factor_at_the_highest_saddle": [2.0, 1.5, 1.3, 1.2]}, "run_times": ["search over shapes, conformers and spins, with the learned potential OrbMol-v2, 4 runs (2 to 16 atoms): 10 to 60 s each on 4 vCPUs (AMD EPYC, Intel Xeon).", "ωB97X-D3(BJ) relaxations and vibrations, and single points in four functionals, in PySCF, 2 runs (10 to 16 atoms): 263 to 668 s each on 8 vCPUs (AMD EPYC).", "ωB97X-D3(BJ) relaxations and vibrations, and single points in four functionals, in PySCF, 2 runs (2 to 8 atoms): 8 to 34 s each on 4 vCPUs (AMD EPYC).", "search for a reaction's path, with the learned potential OrbMol-v2, 2 runs (18 atoms): 319 to 547 s each on 16 vCPUs (AMD EPYC, Intel Xeon).", "ωB97X-D3(BJ) saddle search and vibrations, and single points in four functionals, in PySCF (18 atoms): 823 s on 8 vCPUs (Intel Xeon).", "ωB97X-D3(BJ) relaxation of a complex, its vibrations, and single points in four functionals, in PySCF (18 atoms): 1,072 s on 8 vCPUs (AMD EPYC).", "CCSD(T) in a triple-zeta basis, and MP2 in that and a quadruple-zeta one, in PySCF (18 atoms): 4,560 s on 32 vCPUs (AMD EPYC).", "CCSD(T) in a triple-zeta basis, and MP2 in that and a quadruple-zeta one, in PySCF, 2 runs (10 to 16 atoms): 332 to 1,828 s each on 16 vCPUs (AMD EPYC).", "CCSD(T) in a triple-zeta basis, and MP2 in that and a quadruple-zeta one, in PySCF, 2 runs (2 to 8 atoms): 4 to 32 s each on 4 vCPUs (AMD EPYC, Intel Xeon)."]}